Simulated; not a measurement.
{"title": "Cl dissolved in Ta, between its sites and at its vacancies", "series": ["Cl in elemental metals, at vacancies", "Cl in elemental metals, between the sites", "Light impurities in Ta, at vacancies", "Light impurities in Ta, between the sites"], "method": "Plane-wave PAW DFT in VASP 6.6.1, in a neutral periodic cell of the ideal crystal, of fixed size, with no spin–orbit coupling. The supercells have no spin, though PBEsol tested the guest's main structures for a moment. The learned potentials PET-OMat-S 1.0 and PET-MAD-S 1.6 proposed structures and shaped the optimiser's steps, and give none of the values. r²SCAN relaxed them with quicker settings: a coarse 2×2×2 k-mesh, a smearing of 0.2 eV, a cutoff of 400 eV, and softer PAW datasets, some with fewer semicore shells. Those also gave the guest's force constants, by central differences with the host held still. Its final energies are single points at 500 eV, with the recommended or harder datasets, on a 4×4×4 mesh in the coarse mesh's density (Harris's energy), extrapolated from a smearing of 0.1 eV to none. For those each structure was given any symmetry that it had within 0.1 Å, and stretched to those datasets' lattice, which was relaxed at 800 eV. r²SCAN+rVV10, PBEsol and RPBE gave single points at those structures on the coarse mesh, stretched to each one's own lattice (for r²SCAN+rVV10 only to first order, by the pressure), and take r²SCAN's correction for the mesh and its force constants. Each relaxed its own gases and elements.", "search": "Each potential relaxed the guest from starts all over the crystal and within 2.8 Å of each vacancy, and shook the lowest forms. r²SCAN screened the unlike low ones by single points, and relaxed the likeliest. A lower form can be missed, and the guest meets no other defect or guest. Twenty random cases were searched again, harder and from another seed but with the same potentials. They gave no lower interstitial, and one trap that was 0.04 eV lower. ", "definitions": "A solution energy is that of putting one guest atom in the crystal, in the lowest form found, and is positive where that costs energy. It's static unless it has the zero-point energies, of the guest and the gas alone. At a vacancy the guest may take the empty site or lie beside it, and the removed atom joins the host. A binding energy is that gained when an interstitial guest meets a vacancy that is already there. A solubility is the guests per host atom in equilibrium with 1 bar of each named gas, for an ideal gas and guests that don't meet. Above about −2 it only says how far the guest's activity must fall for the solution to be dilute, and any compound that the guest forms with the host would cap it. Values at a temperature count the guest's own harmonic vibrations and its equivalent places, but not the host's vibrations, expansion, melting or changes of phase, which can be worth a decade or two. A relaxation volume is the defect's swelling of the crystal at a fixed shape: the rise in the cell's pressure times its volume, over the bulk modulus for an even scaling of the perfect crystal. A free crystal's can differ much where the crystal is anisotropic or its atoms shift under pressure, and a small one even in sign. The strain energy is roughly what the even swelling would release, and hasn't been taken off.", "known_errors": "We found no sound measurement for this sort of guest and host, so these values are unchecked. In tests, a still finer mesh moved solution and binding energies by up to 0.07 eV (6%) in eight cases, harder datasets at 600 eV by up to 0.04 eV (1%) in six, and a self-consistent density moved five solution energies by up to 0.03 eV (1%). Seventeen metals' vacancies were within 3% of a second program's. The fine mesh's own correction can be 0.6 eV (20 to 60%), so the other methods, which borrow it, aren't wholly independent. The cell's size wasn't tested. Relaxation volumes come from the coarse mesh, and were up to 12% off for five interstitials, and probably about 20% for copper's vacancy, though one doubtful test gave 50%.", "host": {"name": "Ta", "structure": "body-centred cubic", "space_group": "Im-3m (229)", "r²SCAN lattice constants, Å": [3.308, 3.308, 3.308], "r²SCAN bulk modulus, under a uniform stretch with no relaxation, GPa": 202, "supercell": "108 sites, about 14 Å or more from their images"}, "forms": {"as an interstitial": {"solution energy, eV": {"from Cl₂ gas": {"static": {"r²SCAN": 1.45, "r²SCAN+rVV10": 1.28, "PBEsol": 1.59, "RPBE": 2.12}, "with zero-point energies": {"r²SCAN": 1.51, "r²SCAN+rVV10": 1.34, "PBEsol": 1.65, "RPBE": 2.17}}, "from HCl, leaving H₂": {"static": {"r²SCAN": 2.43, "r²SCAN+rVV10": 2.25, "PBEsol": 2.53, "RPBE": 3.03}, "with zero-point energies": {"r²SCAN": 2.45, "r²SCAN+rVV10": 2.27, "PBEsol": 2.55, "RPBE": 3.05}}}, "agreement": "r²SCAN, r²SCAN+rVV10, PBEsol and RPBE put the static solution energy from Cl₂ gas from 1.28 to 2.12 eV, a spread of 58% of r²SCAN's value.", "log₁₀ of the solubility in this form": {"under Cl₂": {"100 °C": {"r²SCAN": -24.7, "r²SCAN+rVV10": -22.4, "PBEsol": -26.6, "RPBE": -33.7}, "400 °C": {"r²SCAN": -15.7, "r²SCAN+rVV10": -14.4, "PBEsol": -16.7, "RPBE": -20.7}, "800 °C": {"r²SCAN": -11.5, "r²SCAN+rVV10": -10.7, "PBEsol": -12.1, "RPBE": -14.6}}, "under HCl and H₂": {"100 °C": {"r²SCAN": -38.0, "r²SCAN+rVV10": -35.6, "PBEsol": -39.4, "RPBE": -46.2}, "400 °C": {"r²SCAN": -23.3, "r²SCAN+rVV10": -21.9, "PBEsol": -24.0, "RPBE": -27.8}, "800 °C": {"r²SCAN": -16.4, "r²SCAN+rVV10": -15.5, "PBEsol": -16.8, "RPBE": -19.2}}}, "r²SCAN's lowest form": {"form": "The guest lies 1.65 Å from the nearest site, which is one of Ta.", "guest's nearest atoms' distances, Å": {"Ta": [2.23, 2.23, 2.42, 2.42, 2.42, 2.42]}, "guest's Bader charge, e": -1.29, "guest's Bader volume, Å³": 14.5, "quanta of the guest's vibrations, meV": [37, 37, 65], "relaxation volume, Å³": 18.7, "strain energy of the fixed cell, eV": 0.11, "atoms around the guest (x y z from it, Å)": "Ta -2.23 0.00 0.00; Ta 2.23 0.00 0.00; Ta 0.00 -1.71 -1.71; Ta 0.00 1.71 -1.71; Ta 0.00 -1.71 1.71; Ta 0.00 1.71 1.71; Ta 1.68 0.00 -3.31; Ta 1.68 -3.31 0.00"}}, "at a vacancy": {"lone vacancy's formation energy, eV": {"r²SCAN": 3.07, "r²SCAN+rVV10": 3.19, "PBEsol": 3.2, "RPBE": 2.88}, "solution energy, with the making of the vacancy, eV": {"from Cl₂ gas": {"static": {"r²SCAN": 1.48, "r²SCAN+rVV10": 1.34, "PBEsol": 1.45, "RPBE": 1.9}, "with zero-point energies": {"r²SCAN": 1.5, "r²SCAN+rVV10": 1.37, "PBEsol": 1.47, "RPBE": 1.92}}, "from HCl, leaving H₂": {"static": {"r²SCAN": 2.45, "r²SCAN+rVV10": 2.31, "PBEsol": 2.39, "RPBE": 2.81}, "with zero-point energies": {"r²SCAN": 2.45, "r²SCAN+rVV10": 2.31, "PBEsol": 2.38, "RPBE": 2.8}}}, "binding energy, eV": {"static": {"r²SCAN": 3.05, "r²SCAN+rVV10": 3.13, "PBEsol": 3.34, "RPBE": 3.1}, "with zero-point energies": {"r²SCAN": 3.07, "r²SCAN+rVV10": 3.15, "PBEsol": 3.37, "RPBE": 3.13}}, "agreement": "r²SCAN, r²SCAN+rVV10, PBEsol and RPBE put the static binding energy from 3.05 to 3.34 eV, a spread of 10% of r²SCAN's value.", "log₁₀ of the vacancies per host atom that would trap half of the guests": {"100 °C": {"r²SCAN": -42.1, "r²SCAN+rVV10": -43.2, "PBEsol": -46.1, "RPBE": -42.9}, "400 °C": {"r²SCAN": -23.7, "r²SCAN+rVV10": -24.3, "PBEsol": -25.9, "RPBE": -24.1}, "800 °C": {"r²SCAN": -15.2, "r²SCAN+rVV10": -15.6, "PBEsol": -16.6, "RPBE": -15.5}}, "log₁₀ of the solubility in this form, with vacancies in equilibrium": {"under Cl₂": {"100 °C": {"r²SCAN": -24.0, "r²SCAN+rVV10": -22.2, "PBEsol": -23.6, "RPBE": -29.7}, "400 °C": {"r²SCAN": -14.9, "r²SCAN+rVV10": -13.9, "PBEsol": -14.7, "RPBE": -18.1}, "800 °C": {"r²SCAN": -10.7, "r²SCAN+rVV10": -10.0, "PBEsol": -10.5, "RPBE": -12.7}}, "under HCl and H₂": {"100 °C": {"r²SCAN": -37.3, "r²SCAN+rVV10": -35.4, "PBEsol": -36.4, "RPBE": -42.2}, "400 °C": {"r²SCAN": -22.5, "r²SCAN+rVV10": -21.5, "PBEsol": -22.0, "RPBE": -25.2}, "800 °C": {"r²SCAN": -15.5, "r²SCAN+rVV10": -14.9, "PBEsol": -15.2, "RPBE": -17.2}}}, "in r²SCAN": {"form": "The guest lies 0.9 Å from the nearest site, which is one of Ta. Site with no atom of its own within 0.7 Å: Ta (0.9 Å from the guest).", "guest's nearest atoms' distances, Å": {"Ta": [2.52, 2.52, 2.52, 2.52, 2.55]}, "guest's Bader charge, e": -0.97, "guest's Bader volume, Å³": 17.1, "quanta of the guest's vibrations, meV": [27, 29, 29], "relaxation volume, Å³": 2.2, "strain energy of the fixed cell, eV": 0.0, "atoms around the guest (x y z from it, Å)": "Ta 1.69 -0.78 1.69; Ta -1.69 -0.78 -1.69; Ta 1.69 -0.78 -1.69; Ta -1.69 -0.78 1.69; Ta 0.00 -2.55 0.00; Ta 1.63 2.57 -1.63; Ta -1.63 2.57 1.63; Ta 1.63 2.57 1.63; Ta -1.63 2.57 -1.63; Ta 3.38 0.91 0.00; Ta 0.00 0.91 3.38; Ta 0.00 0.91 -3.38; Ta -3.38 0.91 0.00"}}}, "run_times": ["a perfect crystal, relaxed in r²SCAN in VASP, 3 runs (1 atoms): 37 to 83 s each on 32 vCPUs (AMD EPYC, Intel Xeon).", "a perfect crystal, relaxed in PBEsol in VASP, 2 runs (1 atoms): 37 to 65 s each on 32 vCPUs (AMD EPYC, Intel Xeon).", "a perfect crystal, relaxed in RPBE in VASP, 2 runs (1 atoms): 53 to 56 s each on 32 vCPUs (AMD EPYC).", "a perfect crystal, relaxed in r²SCAN+rVV10 in VASP, 2 runs (1 atoms): 51 to 73 s each on 32 vCPUs (AMD EPYC).", "a reference gas, relaxed in r²SCAN in VASP, with its vibrations, 3 runs (2 atoms): 197 to 272 s each on 16 vCPUs (AMD EPYC).", "a reference gas, relaxed in PBEsol in VASP, with its vibrations, 3 runs (2 atoms): 118 to 195 s each on 16 vCPUs (AMD EPYC).", "a reference gas, relaxed in RPBE in VASP, with its vibrations, 3 runs (2 atoms): 90 to 118 s each on 16 vCPUs (AMD EPYC).", "a reference gas, relaxed in r²SCAN+rVV10 in VASP, with its vibrations, 3 runs (2 atoms): 550 to 918 s each on 16 vCPUs (AMD EPYC).", "single points in r²SCAN and r²SCAN+rVV10 in VASP, with Bader charges by critic2, and r²SCAN's levels on the fine mesh, 5 runs (107 to 109 atoms): 3,978 to 8,152 s each on 32 vCPUs (AMD EPYC).", "a PBEsol single point in VASP, on the coarse mesh, 5 runs (107 to 109 atoms): 1,146 to 1,679 s each on 16 vCPUs (AMD EPYC, Intel Xeon).", "a RPBE single point in VASP, on the coarse mesh, 5 runs (107 to 109 atoms): 1,324 to 2,332 s each on 16 vCPUs (AMD EPYC, Intel Xeon).", "a search for forms and paths with the learned potential PET-OMat-S 1.0, which only proposes structures (109 atoms): 240 s on 8 vCPUs (AMD EPYC).", "a search for forms and paths with the learned potential PET-MAD-S 1.6, which only proposes structures (109 atoms): 359 s on 8 vCPUs (AMD EPYC).", "the choice of the next runs, with any further paths from the learned potential PET-OMat-S 1.0, 3 runs: 1 to 2 s each on 4 vCPUs (AMD EPYC, Intel Xeon).", "a r²SCAN single point in VASP, to screen a proposed structure, 4 runs (107 to 109 atoms): 1,382 to 2,626 s each on 16 vCPUs (AMD EPYC, Intel Xeon).", "a r²SCAN relaxation in VASP, with the guest's force constants, 2 runs (108 to 109 atoms): 4,088 to 5,093 s each on 32 vCPUs (AMD EPYC, Intel Xeon).", "a r²SCAN search for a saddle in VASP, with the guest's force constants and a descent to its ends (109 atoms): 7,163 s on 32 vCPUs (AMD EPYC).", "PBEsol single points in VASP, with and without spin, 3 runs (108 to 109 atoms): 2,854 to 4,200 s each on 16 vCPUs (AMD EPYC).", "a search for single sites' forms with the learned potential PET-MAD-S 1.6, which only proposes structures (107 atoms): 177 s on 4 vCPUs (AMD EPYC).", "a search for single sites' forms with the learned potential PET-OMat-S 1.0, which only proposes structures (107 atoms): 128 s on 4 vCPUs (AMD EPYC).", "a r²SCAN relaxation in VASP (107 atoms): 2,723 s on 32 vCPUs (AMD EPYC).", "a search for the guest's forms at a vacancy with the learned potential PET-OMat-S 1.0, which only proposes structures (108 atoms): 164 s on 8 vCPUs (Intel Xeon).", "a search for the guest's forms at a vacancy with the learned potential PET-MAD-S 1.6, which only proposes structures (108 atoms): 184 s on 8 vCPUs (Intel Xeon)."]}